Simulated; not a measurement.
{"series": "The slip by 1/2[1 1 0] on (0 0 1) in zinc-blende crystals", "what_changes": "the crystal", "about": "These values are gathered from the members' own records, and the series may have further members that aren't given here. A pair of members is compared in the methods that have both. The methods disagree on it if two put it in opposite orders, each by more than any stated margin, and it's otherwise too close to tell if one is within that margin. Signs are counted likewise. A percentage is null where the mean size is within the margin. Agreement between methods doesn't show that they're right.", "quantities": [{"quantity": "the highest energy on the straight path, in mJ/m²", "methods_and_checks": ["r²SCAN relaxed a member in our DFT code, with plane waves and PAW, and any other functional is a single point on that structure, scaled to its own volume but for HSE06 and TASK. The energy of slip hasn't been checked against measurements."], "members": [{"member": "BeSe", "r2SCAN": 2859.0, "HSE06": 2886.0, "PBEsol": 2623.0, "LDA": 2735.0}, {"member": "BeTe", "r2SCAN": 2316.0, "HSE06": 2367.0, "PBEsol": 2130.0, "LDA": 2221.0}, {"member": "BN", "r2SCAN": 14809.0, "HSE06": 15376.0, "PBEsol": 13738.0, "LDA": 14229.0}, {"member": "BP", "r2SCAN": 6264.0, "HSE06": 6607.0, "PBEsol": 5787.0, "LDA": 5967.0}, {"member": "BAs", "r2SCAN": 5020.0, "HSE06": 5322.0, "PBEsol": 4635.0, "LDA": 4813.0}, {"member": "AlN", "r2SCAN": 5510.0, "HSE06": 5530.0, "PBEsol": 4940.0, "LDA": 5148.0}, {"member": "AlP", "r2SCAN": 2790.0, "HSE06": 2804.0, "PBEsol": 2346.0, "LDA": 2412.0}, {"member": "AlAs", "r2SCAN": 2396.0, "HSE06": 2387.0, "PBEsol": 1975.0, "LDA": 2048.0}, {"member": "AlSb", "r2SCAN": 1791.0, "HSE06": 1816.0, "PBEsol": 1461.0, "LDA": 1516.0, "r2SCAN in VASP": 1785.0}, {"member": "SiC", "note": "In HSE06 our DFT code warned of excitonic_instability. That is a numerical caution on a cell with little or no gap, and not a finding.", "r2SCAN": 7641.0, "HSE06": 7872.0, "PBEsol": 6811.0, "LDA": 7062.0, "r2SCAN in VASP": 7670.0}, {"member": "ZnS", "r2SCAN": 1988.0, "HSE06": 1946.0, "PBEsol": 1879.0, "LDA": 1991.0}, {"member": "ZnSe", "r2SCAN": 1735.0, "HSE06": 1696.0, "PBEsol": 1610.0, "LDA": 1712.0}, {"member": "ZnTe", "r2SCAN": 1510.0, "HSE06": 1477.0, "PBEsol": 1379.0, "LDA": 1465.0}, {"member": "GaN", "r2SCAN": 5055.0, "HSE06": 5206.0, "PBEsol": 4657.0, "LDA": 4911.0}, {"member": "GaP", "r2SCAN": 2793.0, "HSE06": 2847.0, "PBEsol": 2410.0, "LDA": 2496.0}, {"member": "GaAs", "r2SCAN": 2273.0, "HSE06": 2308.0, "PBEsol": 1902.0, "LDA": 1985.0}, {"member": "GaSb", "r2SCAN": 1620.0, "HSE06": 1675.0, "PBEsol": 1323.0, "LDA": 1388.0}, {"member": "CdS", "r2SCAN": 1232.0, "HSE06": 1315.0, "PBEsol": 1193.0, "LDA": 1245.0}, {"member": "CdSe", "r2SCAN": 1103.0, "HSE06": 1166.0, "PBEsol": 1046.0, "LDA": 1097.0}, {"member": "CdTe", "r2SCAN": 1015.0, "HSE06": 1057.0, "PBEsol": 961.0, "LDA": 1022.0}, {"member": "InP", "r2SCAN": 1945.0, "HSE06": 2054.0, "PBEsol": 1705.0, "LDA": 1761.0}, {"member": "InAs", "note": "In HSE06 our DFT code warned of gap_may_close. That is a numerical caution on a cell with little or no gap, and not a finding.", "r2SCAN": 1618.0, "HSE06": 1682.0, "PBEsol": 1366.0, "LDA": 1423.0}, {"member": "InSb", "note": "In HSE06 our DFT code warned of gap_may_close. That is a numerical caution on a cell with little or no gap, and not a finding.", "r2SCAN": 1240.0, "HSE06": 1312.0, "PBEsol": 1002.0, "LDA": 1049.0}], "agreement": {"margin": 5.0, "all methods": {"on_each_member's_sign": {"agree": 23, "disagree": 0}, "on_each_pair's_order": {"agree": 242, "disagree": 9, "too_close_to_tell": 2}}, "HSE06 against r2SCAN": {"on_each_member's_sign": {"agree": 23, "disagree": 0}, "on_each_pair's_order": {"agree": 248, "disagree": 2, "too_close_to_tell": 3}, "mean_difference": 95.0, "mean_absolute_difference_as_percent_of_the_mean_size": 3.2, "mean_absolute_difference_in_changes_between_members_as_percent_of_their_mean_size": 4.9}, "PBEsol against r2SCAN": {"on_each_member's_sign": {"agree": 23, "disagree": 0}, "on_each_pair's_order": {"agree": 245, "disagree": 6, "too_close_to_tell": 2}, "mean_difference": -332.0, "mean_absolute_difference_as_percent_of_the_mean_size": 10.0, "mean_absolute_difference_in_changes_between_members_as_percent_of_their_mean_size": 9.3}, "LDA against r2SCAN": {"on_each_member's_sign": {"agree": 23, "disagree": 0}, "on_each_pair's_order": {"agree": 244, "disagree": 7, "too_close_to_tell": 2}, "mean_difference": -210.0, "mean_absolute_difference_as_percent_of_the_mean_size": 6.4, "mean_absolute_difference_in_changes_between_members_as_percent_of_their_mean_size": 6.9}, "r2SCAN in VASP against r2SCAN": {"on_each_member's_sign": {"agree": 2, "disagree": 0}, "on_each_pair's_order": {"agree": 1, "disagree": 0}, "mean_difference": 11.5, "mean_absolute_difference_as_percent_of_the_mean_size": 0.4, "mean_absolute_difference_in_changes_between_members_as_percent_of_their_mean_size": 0.6}}}, {"quantity": "the highest energy on the path that relaxes sideways, in mJ/m²", "methods_and_checks": ["r²SCAN relaxed a member in our DFT code, with plane waves and PAW, and any other functional is a single point on that structure, scaled to its own volume but for HSE06 and TASK. The energy of slip hasn't been checked against measurements."], "members": [{"member": "BeSe", "r2SCAN": 2700.0, "HSE06": 2760.0, "PBEsol": 2543.0, "LDA": 2660.0}, {"member": "AlN", "r2SCAN": 5119.0, "HSE06": 5163.0, "PBEsol": 4658.0, "LDA": 4838.0}, {"member": "ZnTe", "r2SCAN": 1391.0, "HSE06": 1358.0, "PBEsol": 1300.0, "LDA": 1397.0}, {"member": "GaN", "r2SCAN": 4889.0, "HSE06": 5018.0, "PBEsol": 4590.0, "LDA": 4834.0}, {"member": "CdS", "r2SCAN": 1167.0, "HSE06": 1228.0, "PBEsol": 1144.0, "LDA": 1210.0}, {"member": "CdSe", "r2SCAN": 1032.0, "HSE06": 1082.0, "PBEsol": 992.0, "LDA": 1053.0}, {"member": "CdTe", "r2SCAN": 927.0, "HSE06": 964.0, "PBEsol": 886.0, "LDA": 951.0}], "agreement": {"margin": 5.0, "all methods": {"on_each_member's_sign": {"agree": 7, "disagree": 0}, "on_each_pair's_order": {"agree": 20, "disagree": 0, "too_close_to_tell": 1}}, "HSE06 against r2SCAN": {"on_each_member's_sign": {"agree": 7, "disagree": 0}, "on_each_pair's_order": {"agree": 21, "disagree": 0}, "mean_difference": 49.7, "mean_absolute_difference_as_percent_of_the_mean_size": 2.4, "mean_absolute_difference_in_changes_between_members_as_percent_of_their_mean_size": 2.5}, "PBEsol against r2SCAN": {"on_each_member's_sign": {"agree": 7, "disagree": 0}, "on_each_pair's_order": {"agree": 21, "disagree": 0}, "mean_difference": -159.0, "mean_absolute_difference_as_percent_of_the_mean_size": 6.5, "mean_absolute_difference_in_changes_between_members_as_percent_of_their_mean_size": 8.9}, "LDA against r2SCAN": {"on_each_member's_sign": {"agree": 7, "disagree": 0}, "on_each_pair's_order": {"agree": 20, "disagree": 0, "too_close_to_tell": 1}, "mean_difference": -40.3, "mean_absolute_difference_as_percent_of_the_mean_size": 2.7, "mean_absolute_difference_in_changes_between_members_as_percent_of_their_mean_size": 5.5}}}]}